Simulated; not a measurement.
{"film": "amorphous In–Ta oxide (In:Ta = 5:1)", "atoms_in_a_cell": {"In": 50, "Ta": 10, "O": 100}, "method": "Plane-wave PAW calculations in our DFT code, on periodic amorphous cells of 52 to 72 metal atoms, which a learned potential quenched and r²SCAN relaxed. The other methods are single points there, and the nuclei are at rest. DD-PBE0 has 1/ε∞ of exact exchange, and HISS is a double range-separated hybrid. DD-RSH-CAM has Thomas and Fermi's range here, counting any filled outer d shells, which isn't fitted to ε(q) as the published method's is. In the gaps that share is 0.243 and that range 1.26 Å⁻¹, while for ε∞ DD-PBE0's share is 1.11 over r²SCAN's ε∞ of the cell. The structures are from the one k-point (¼, ¼, ¼), and the levels and masses from a 2×2×2 mesh that includes Γ. Permittivities are by perturbation theory, with the field on a shifted 2×2×2 mesh in r²SCAN, and at that one k-point in DD-PBE0, which lowered a hybrid's ε∞ by 1% in a cell of InGaZnO₄. The middle of the smooth cutoff is at 540 eV, or 510 in the hybrids and 570 in TASK, and the ageing's trials were at 330.", "film's_making": "The film is modelled by 6 cubic and periodic cells of 160 atoms, with no surface and no hydrogen of their own. They're fully oxidised (In at +3, Ta at +5), so no cation dopes them, and they have no carriers. A learned potential cooled each from a melt, at 30 K/ps from 1,900 to 700 K, at no pressure. Its cations began mixed at random, and cells so small can't show whether they would separate. r²SCAN relaxed the cells to zero pressure, though a cube keeps a shear stress, mostly of 1 to 2 GPa, and aged them: it put a vacancy (neutral, and +2) or a proton at each O, or a hydride beside each metal atom, relaxed, undid that and relaxed again, and kept forms that were over 0.04 eV lower with no O–O or metal–metal bond. A wider search can still find lower ones. A sputtered or ALD film isn't made so, and its structure may differ.", "definitions": "The gap is from the highest filled level to the lowest empty one. The former is a localised tail state, so it isn't a Tauc gap. An edge's zero is the electrostatic potential within 0.5 Å of the O nuclei, less the free atom's, as a mean. It depends on the PAW datasets, so only changes between films in one method mean anything. Those aren't band offsets, since the zero moves with O's neighbours, as a core level does. The mass is the mean of three at the conduction band's minimum, with no carriers. The ions' part is harmonic and at fixed strain, and one soft mode can raise it greatly, so a film's is its cells' median. A metal atom is bonded to each O within 2.65 Å for In and 2.6 Å for Ta. The number of atoms that a state is spread over is the inverse of the sum of their shares' squares. Bragg strength is the mean of the three largest |⟨exp(ik·r)⟩|², and crystal-like atoms are counted by Steinhardt's q₆, each for the more ordered of the cations and the anions. A cell that passed 0.35 or 25% was dropped.", "known_errors": "The following tests are of the same methods in amorphous In–Ga–Zn oxides, and not in this film. In one cell of InGaZnO₄, Γ alone gave gaps within 0.05 eV (1.1%) of this mesh's in r²SCAN, TASK, HSE06, PBE0, DD-RSH-CAM and G₀W₀, and finer meshes raised r²SCAN's ε∞ by 0.4%. G₀W₀'s gap there, at Γ, was 21% wider from HSE06 than from r²SCAN. Before any ageing, eight cells of InGaZnO₄ that were three times as large had mean gaps at Γ 11 ± 4% narrower in r²SCAN and 7 ± 2% in HSE06 than eight of 168 atoms (with standard errors). So the gap isn't converged in size, probably since a larger cell holds a deeper tail state. In r²SCAN those cells were 1.3 ± 0.8% denser, and their mean bonds 0.1 to 0.2% longer. For ten cells drawn at random across the films, r²SCAN in VASP (at 600 eV, with its own PAW datasets) gave gaps at Γ 1.2 to 2.7% narrower than our DFT code's, and pressures of 0.8 to 1.1 GPa, which our DFT code's stiffnesses turn into 0.8 to 1.2% more volume. With harder datasets, at 750 eV and Γ alone, one of them had −0.6 GPa.", "lab_check": "Measured amorphous oxides with Sn, Si or Mg were compared with the nearest of our films, or with a mean of two. Films with W, Al, Hf or any other added cation weren't checked, nor were any masses, edges or permittivities. Four densities, of In–Si and In–Sn oxides, were 7.2% off in r²SCAN (root mean square), and their changes by 60% of the measured ones, which misses our bars of 5 and 50%. In–Si's three were 5 to 9% too high and In–Sn's 4% too low, but they were measured in different ways. With no bar set, ours were 16 and 21% denser than an ALD Sn–Zn oxide and SnO₂ from solution. The peaks of nine In–O, Sn–O and Zn–O bond lengths were 0.8% off (root mean square), within our bar of 2%. Against six measured gaps of oxides with Sn or Mg, HSE06's were 17 to 45% too narrow (31% on average), which misses our bar of 15%, r²SCAN's 63% and TASK's 36%, while DD-RSH-CAM's were on average 18% too wide. HISS's and DD-PBE0's were 12 and 15% off, either way (root mean squares). No method gave the changes from film to film better than guessing none, though the papers' ways of reading a gap differ by about as much as their films do. A measured gap is an extrapolated onset, which leaves out the tail states that set these.", "cell": 2, "structure_in_r²SCAN": {"cube's_side_Å": 12.8012, "positions_Å": ["In 5.242 1.169 5.296", "In 3.192 7.470 9.243", "In 11.491 1.064 5.772", "In 8.603 0.424 0.631", "In 4.541 7.346 6.542", "In 3.951 7.680 3.135", "In 1.811 6.170 11.726", "In 8.366 12.560 3.769", "In 7.275 5.694 4.171", "In 0.894 1.105 0.990", "In 8.440 12.687 10.089", "In 9.841 7.446 11.916", "In 10.435 6.862 3.789", "In 0.667 2.743 3.738", "In 10.694 10.698 11.708", "In 4.663 5.016 0.646", "In 7.195 7.316 1.475", "In 5.483 10.040 9.243", "In 8.143 2.393 7.407", "In 4.455 8.808 12.420", "In 11.197 7.233 6.882", "In 3.850 4.326 9.949", "In 1.490 1.224 10.223", "In 6.867 2.921 2.679", "In 3.141 11.941 8.445", "In 4.117 1.297 2.016", "In 4.216 10.579 5.159", "In 3.886 4.263 3.773", "In 6.063 2.279 11.868", "In 9.467 9.792 2.193", "In 0.525 8.863 3.850", "In 1.094 5.724 2.699", "In 12.391 7.894 0.826", "In 1.870 12.733 5.572", "In 8.329 4.403 0.282", "In 10.280 10.318 5.363", "In 1.357 9.252 7.165", "In 1.226 6.145 5.824", "In 11.797 12.065 3.047", "In 1.592 9.791 11.004", "In 11.960 4.609 0.142", "In 12.208 7.979 9.789", "In 6.931 8.964 4.693", "In 5.516 1.122 9.011", "In 7.198 11.726 6.996", "In 3.821 12.298 11.772", "In 2.297 2.830 7.001", "In 7.383 10.041 11.794", "In 6.434 6.417 11.060", "In 10.432 4.255 5.771", "Ta 5.745 10.942 1.745", "Ta 12.098 11.793 8.822", "Ta 2.308 10.603 1.839", "Ta 9.091 9.565 8.772", "Ta 10.562 2.654 2.483", "Ta 0.402 4.729 9.064", "Ta 5.395 4.184 6.551", "Ta 11.253 1.227 11.829", "Ta 7.720 6.284 7.590", "Ta 9.722 4.762 9.728", "O 6.115 10.161 6.218", "O 10.531 6.602 10.163", "O 9.725 11.925 2.105", "O 1.093 9.126 1.677", "O 12.350 10.299 10.481", "O 0.862 1.910 5.640", "O 7.376 7.129 5.814", "O 11.598 12.385 12.614", "O 4.496 8.541 4.922", "O 3.633 10.670 10.163", "O 12.179 1.295 2.516", "O 12.440 10.541 7.510", "O 1.412 8.749 9.170", "O 12.248 7.229 2.891", "O 2.180 1.910 2.445", "O 2.925 7.999 11.349", "O 8.748 3.307 9.161", "O 7.407 4.381 6.861", "O 5.744 1.289 3.293", "O 9.595 5.734 7.425", "O 11.471 10.010 3.488", "O 3.982 11.861 1.856", "O 0.132 4.966 11.002", "O 0.319 7.989 11.643", "O 4.481 5.546 5.389", "O 6.063 8.676 10.919", "O 7.175 0.236 5.390", "O 3.528 5.810 2.305", "O 0.024 12.272 4.884", "O 2.121 5.694 9.610", "O 0.166 8.213 5.853", "O 2.372 10.183 3.743", "O 5.960 2.229 7.061", "O 9.821 4.290 11.545", "O 6.218 7.383 3.320", "O 9.959 2.433 6.510", "O 9.468 1.254 11.264", "O 9.285 5.225 4.330", "O 12.146 0.795 10.226", "O 11.831 5.768 5.432", "O 9.040 10.584 7.136", "O 6.243 3.907 4.559", "O 7.907 5.841 9.517", "O 5.295 11.965 8.132", "O 1.077 4.529 7.176", "O 4.736 6.203 10.001", "O 10.228 12.401 4.822", "O 6.355 4.440 12.165", "O 8.059 6.599 12.473", "O 7.239 5.017 2.077", "O 3.238 4.618 11.994", "O 2.846 0.838 7.223", "O 10.188 11.386 9.552", "O 7.520 2.294 0.651", "O 7.498 10.682 9.495", "O 10.139 8.240 5.415", "O 11.664 0.333 7.667", "O 8.874 1.956 3.145", "O 5.405 10.824 12.520", "O 5.752 10.419 3.510", "O 8.991 7.784 2.561", "O 5.416 6.995 0.275", "O 1.183 12.085 9.250", "O 7.785 0.524 8.235", "O 4.772 3.409 2.019", "O 10.296 1.647 0.861", "O 3.969 2.931 5.436", "O 10.724 8.694 8.423", "O 4.518 8.651 8.166", "O 9.998 4.165 1.572", "O 5.351 2.928 10.018", "O 12.500 3.962 2.218", "O 9.204 9.163 10.823", "O 10.976 6.413 0.425", "O 7.968 8.163 8.234", "O 7.050 12.273 1.830", "O 3.974 3.969 7.814", "O 1.955 7.242 3.984", "O 5.769 5.933 7.557", "O 3.800 12.572 4.756", "O 12.623 6.501 8.320", "O 12.507 2.530 12.492", "O 6.567 0.519 10.793", "O 7.218 9.530 1.132", "O 1.904 0.546 12.123", "O 0.857 6.047 0.728", "O 4.658 1.102 0.048", "O 8.713 11.599 12.072", "O 4.091 9.239 1.682", "O 8.490 10.305 4.091", "O 1.497 3.018 9.198", "O 3.584 0.650 9.948", "O 2.618 10.825 6.658", "O 11.318 2.815 4.347", "O 0.967 11.924 1.923", "O 1.765 4.500 4.270", "O 2.581 10.601 12.655", "O 10.627 9.224 0.430", "O 2.511 7.305 7.055", "O 11.384 4.131 8.969"], "greatest_shear_stress_from_being_held_cubic_GPa": 1.6}, "network_in_r²SCAN": {"percent_of_atoms_by_their_number_of_bonds": {"In": {"5": 38, "6": 60, "7": 2}, "Ta": {"5": 10, "6": 80, "7": 10}, "O": {"2": 6, "3": 46, "4": 48}}, "bonds'_quartiles_Å": {"In–O": [2.104, 2.173, 2.243], "Ta–O": [1.919, 2.003, 2.094]}, "percent_of_linked_polyhedra_that_share": {"a corner": 69, "an edge": 30, "a face": 1}, "radius_of_a_cell's_widest_void_to_the_nuclei_Å": 2.4, "Bragg_strength": 0.24, "percent_of_crystal-like_atoms": 11, "mean_Bader_charges_e": {"In": 1.95, "Ta": 2.98, "O": -1.28}}, "edge_states_in_HSE06": {"highest_filled": {"atoms_that_it_is_spread_over": 3, "percent_on": {"In": 3, "Ta": 1, "O": 96}}, "lowest_empty": {"atoms_that_it_is_spread_over": 138, "percent_on": {"In": 42, "Ta": 2, "O": 55}}}, "warnings_on_these_values": ["permittivities: soft_polar_mode", "DD-PBE0's ε∞: coarse_field_mesh"], "values": {"gap, in eV": {"r²SCAN": 1.68, "TASK": 2.61, "HSE06": 2.7, "HISS": 3.68, "DD-PBE0": 3.35, "DD-RSH-CAM": 4.13}, "valence edge against a reference at the O atoms, in eV": {"r²SCAN": -10.31, "TASK": -10.86, "HSE06": -11.08, "HISS": -12.17, "DD-PBE0": -11.45, "DD-RSH-CAM": -12.25}, "conduction edge against a reference at the O atoms, in eV": {"r²SCAN": -8.63, "TASK": -8.25, "HSE06": -8.38, "HISS": -8.49, "DD-PBE0": -8.1, "DD-RSH-CAM": -8.12}, "electron's effective mass, in m₀": {"r²SCAN": 0.282, "TASK": 0.332, "HSE06": 0.293}, "optical permittivity ε∞": {"r²SCAN": 4.46, "DD-PBE0": 4.08}, "ions' part of the static permittivity": {"r²SCAN": 13.2}, "density, in g/cm³": {"r²SCAN": 7.24}, "mean In–O bond, in Å": {"r²SCAN": 2.185}, "mean Ta–O bond, in Å": {"r²SCAN": 2.023}, "mean number of bonds of In": {"r²SCAN": 5.64}, "mean number of bonds of Ta": {"r²SCAN": 6.0}, "mean number of bonds of O": {"r²SCAN": 3.42}}, "ageing_in_r²SCAN": {"trials": 893, "distinct_lower_forms_found,_summed_over_their_rounds": 16, "lower_forms_taken": 2, "each_cell's_fall_in_energy_eV": [0.91], "like_trials_afterwards_at_random_sites": 24, "falls_of_over_0.04_eV_in_those": []}, "note_on_the_runs": "A run of the ageing, or of its test, holds up to about 50 relaxations, of which only the longest gives the steps and atoms below. A figure in a warning there is one run's.", "run_times": ["anneals by molecular dynamics, and relaxations with a learned potential, and not DFT, 3 runs (160 atoms): 112 to 767 s each on one shared H100.", "r²SCAN relaxation of the atoms and the volume, in our DFT code, 3 runs (160 atoms): 65 to 173 s each on 16 vCPUs (AMD EPYC, Intel Xeon).", "rough r²SCAN relaxations that age the cell, in our DFT code, 299 runs (159 to 161 atoms): 143 to 3,039 s each on 8 vCPUs (AMD EPYC, Intel Xeon).", "r²SCAN relaxations of the ageing's lower forms, in our DFT code, 2 runs (160 atoms): 81 to 189 s each on 16 vCPUs (Intel Xeon).", "permittivities by perturbation theory, in r²SCAN and then DD-PBE0, in our DFT code (160 atoms): 89 s on one H100.", "single points in r²SCAN, TASK, HSE06, HISS, DD-PBE0, DD-RSH-CAM, with the search for lower states, in our DFT code (160 atoms): 232 s on one H100.", "effective masses by perturbation theory, in r²SCAN, TASK and HSE06, in our DFT code (160 atoms): 30 s on one H100.", "r²SCAN relaxations that test the cell's ageing, in our DFT code (159 atoms): 1,813 s on 16 vCPUs (AMD EPYC)."]}